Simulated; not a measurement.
{"series": "Wet etching by HF with H₃O⁺, with 3 further water molecules: Si(OH)₃ bound to a metal through O", "what_changes": "the group that leaves", "about": "These values are gathered from the members' own records, and the series may have further members that aren't given here. A pair of members is compared in the methods that have both. The methods disagree on it if two put it in opposite orders, each by more than any stated margin, and it's otherwise too close to tell if one is within that margin. Signs are counted likewise. A percentage is null where the mean size is within the margin. Agreement between methods doesn't show that they're right.", "quantities": [{"quantity": "the free-energy barrier at 25 °C, in kJ/mol, as the largest rise from the separate reactants, their complex or an intermediate", "methods_and_checks": ["Each cluster is a free molecule, whose name gives the bond that breaks after a dash, or as atoms 1 and 2 of its SMILES, and one step's rate isn't a film's etch rate. The functionals' values are def2-TZVPD single points by PySCF 2.15.1, in SMD water unless another continuum is named, on B3LYP-D4's structures, which a learned potential proposed, and with B3LYP-D4's vibrations. Any CCSD(T) is Psi4 1.11's DLPNO, with MP2's correction to the basis limit and ωB97M-V's solvation. The separate reactants are the cluster alone, and the etchant with its waters, each at 1 mol/L but for water, which is pure. Every method's barrier is along the path whose top is the lowest found by ωB97M-V, though it may start from a minimum beside that path, and every method's highest free energy is on that same path, which needn't be the lowest by the other methods. These calculations missed their check against measurements. ωB97M-V's barriers are 13 kJ/mol (17%) off on average for molecules in water, and order 49 of 53 clearly different pairs rightly, but its differences are about as far off as the measured ones are large. Against films' etch rates it's 27 kJ/mol (30%) off for Si, Ge and their compounds, and 44 (54%) too low for metals' oxides. It orders only 24 of 35 clear pairs of films rightly, and wrongly makes nitride faster than silica in dilute HF, and Ge slower than Si in H₂O₂.", "A metal starts with at most four neighbours here, fewer than it has in many solids, and so may react far more easily than its film. Its levels include its uptake of water, which is taken to be fast, so they aren't like for like with a nonmetal's. It can take up only the case's own few waters, which it shares with any second metal, so it may still have too few.", "The etchant's parts start together, and the cost of bringing them together from a dilute bath is left out."], "members": [{"member": "Si(OH)₃–OAl(OH)₂(H₂O)", "note": "Associative. Its zero leaves out the coming together of HF and H₃O⁺ from a dilute bath, whose free energy is +21 kJ/mol by ωB97M-V at 1 mol/L, from three waters round each.", "ωB97M-V": 58.6, "PBE0-D3(BJ)": 55.6, "r²SCAN-D4": 50.8, "LC-ωPBE-D3(BJ)": 54.8, "ωB97M-V in C-PCM": 57.0}, {"member": "Si(OH)₃–OAl(OH)₃⁻", "note": "Associative. Its zero leaves out the coming together of HF and H₃O⁺ from a dilute bath, whose free energy is +21 kJ/mol by ωB97M-V at 1 mol/L, from three waters round each.", "ωB97M-V": 51.4, "PBE0-D3(BJ)": 47.8, "r²SCAN-D4": 44.2, "LC-ωPBE-D3(BJ)": 46.5, "ωB97M-V in C-PCM": 58.5}, {"member": "Si(OH)₃–OGa(OH)₂(H₂O)", "note": "Associative. Its zero leaves out the coming together of HF and H₃O⁺ from a dilute bath, whose free energy is +21 kJ/mol by ωB97M-V at 1 mol/L, from three waters round each.", "ωB97M-V": 56.5, "PBE0-D3(BJ)": 50.9, "LC-ωPBE-D3(BJ)": 52.0, "ωB97M-V in C-PCM": 63.6}, {"member": "Si(OH)₃–OTi(OH)₃", "note": "Associative. Its zero leaves out the coming together of HF and H₃O⁺ from a dilute bath, whose free energy is +21 kJ/mol by ωB97M-V at 1 mol/L, from three waters round each.", "ωB97M-V": 29.8, "PBE0-D3(BJ)": 36.5, "r²SCAN-D4": 33.5, "LC-ωPBE-D3(BJ)": 33.8, "ωB97M-V in C-PCM": 25.9}, {"member": "Si(OH)₃–OZr(OH)₃", "note": "Associative. Its zero leaves out the coming together of HF and H₃O⁺ from a dilute bath, whose free energy is +21 kJ/mol by ωB97M-V at 1 mol/L, from three waters round each.", "ωB97M-V": 48.4, "PBE0-D3(BJ)": 49.4, "r²SCAN-D4": 44.9, "LC-ωPBE-D3(BJ)": 48.2, "ωB97M-V in C-PCM": 42.4}, {"member": "Si(OH)₃–OHf(OH)₃", "note": "Associative. Its zero leaves out the coming together of HF and H₃O⁺ from a dilute bath, whose free energy is +21 kJ/mol by ωB97M-V at 1 mol/L, from three waters round each. Its record lists a doubt.", "ωB97M-V": 59.3, "PBE0-D3(BJ)": 62.2, "r²SCAN-D4": 56.0, "LC-ωPBE-D3(BJ)": 61.0, "ωB97M-V in C-PCM": 53.5}, {"member": "Si(OH)₃–OSn(OH)₃", "note": "Associative. Its zero leaves out the coming together of HF and H₃O⁺ from a dilute bath, whose free energy is +21 kJ/mol by ωB97M-V at 1 mol/L, from three waters round each.", "ωB97M-V": 43.9, "PBE0-D3(BJ)": 49.3, "r²SCAN-D4": 43.4, "LC-ωPBE-D3(BJ)": 46.5, "ωB97M-V in C-PCM": 53.2}]}, {"quantity": "the path's highest free energy above the separate reactants at 25 °C, in kJ/mol", "methods_and_checks": ["Each cluster is a free molecule, whose name gives the bond that breaks after a dash, or as atoms 1 and 2 of its SMILES, and one step's rate isn't a film's etch rate. The functionals' values are def2-TZVPD single points by PySCF 2.15.1, in SMD water unless another continuum is named, on B3LYP-D4's structures, which a learned potential proposed, and with B3LYP-D4's vibrations. Any CCSD(T) is Psi4 1.11's DLPNO, with MP2's correction to the basis limit and ωB97M-V's solvation. The separate reactants are the cluster alone, and the etchant with its waters, each at 1 mol/L but for water, which is pure. Every method's barrier is along the path whose top is the lowest found by ωB97M-V, though it may start from a minimum beside that path, and every method's highest free energy is on that same path, which needn't be the lowest by the other methods. These calculations missed their check against measurements. ωB97M-V's barriers are 13 kJ/mol (17%) off on average for molecules in water, and order 49 of 53 clearly different pairs rightly, but its differences are about as far off as the measured ones are large. Against films' etch rates it's 27 kJ/mol (30%) off for Si, Ge and their compounds, and 44 (54%) too low for metals' oxides. It orders only 24 of 35 clear pairs of films rightly, and wrongly makes nitride faster than silica in dilute HF, and Ge slower than Si in H₂O₂.", "A metal starts with at most four neighbours here, fewer than it has in many solids, and so may react far more easily than its film. Its levels include its uptake of water, which is taken to be fast, so they aren't like for like with a nonmetal's. It can take up only the case's own few waters, which it shares with any second metal, so it may still have too few.", "The etchant's parts start together, and the cost of bringing them together from a dilute bath is left out."], "members": [{"member": "Si(OH)₃–OAl(OH)₂(H₂O)", "ωB97M-V": -10.5, "r²SCAN-D4": -17.0, "LC-ωPBE-D3(BJ)": -9.3, "ωB97M-V in C-PCM": -18.2}, {"member": "Si(OH)₃–OAl(OH)₃⁻", "ωB97M-V": -0.3, "PBE0-D3(BJ)": 10.2, "r²SCAN-D4": -4.9, "LC-ωPBE-D3(BJ)": 2.0, "ωB97M-V in C-PCM": -14.8}, {"member": "Si(OH)₃–OGa(OH)₂(H₂O)", "ωB97M-V": 1.8, "PBE0-D3(BJ)": 11.9, "LC-ωPBE-D3(BJ)": 9.6, "ωB97M-V in C-PCM": 3.7}, {"member": "Si(OH)₃–OTi(OH)₃", "ωB97M-V": 2.2, "PBE0-D3(BJ)": 22.2, "r²SCAN-D4": 8.5, "LC-ωPBE-D3(BJ)": 13.1, "ωB97M-V in C-PCM": -3.5}, {"member": "Si(OH)₃–OZr(OH)₃", "ωB97M-V": -35.2, "PBE0-D3(BJ)": -18.2, "r²SCAN-D4": -33.5, "LC-ωPBE-D3(BJ)": -29.5, "ωB97M-V in C-PCM": -50.6}, {"member": "Si(OH)₃–OHf(OH)₃", "ωB97M-V": -33.7, "PBE0-D3(BJ)": -13.2, "r²SCAN-D4": -30.2, "LC-ωPBE-D3(BJ)": -26.1, "ωB97M-V in C-PCM": -51.3}, {"member": "Si(OH)₃–OSn(OH)₃", "ωB97M-V": -26.3, "PBE0-D3(BJ)": -7.5, "r²SCAN-D4": -27.2, "LC-ωPBE-D3(BJ)": -17.4, "ωB97M-V in C-PCM": -30.8}]}]}